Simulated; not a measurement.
{"series": "Thermal ALD on Mo₅Si₃(110) from MoCl4", "what_changes": "the co-reactant", "about": "These values are gathered from the members' own records, and the series may have further members that aren't given here. A pair of members is compared in the methods that have both. The methods disagree on it if two put it in opposite orders, each by more than any stated margin, and it's otherwise too close to tell if one is within that margin. Signs are counted likewise. A percentage is null where the mean size is within the margin. Agreement between methods doesn't show that they're right.", "quantities": [{"quantity": "the width of the film's window of self-limited growth up to 400 °C, in K (25 for each temperature in it)", "methods_and_checks": ["Our own mean-field simulations of thermal ALD on one face of the film, every 25 °C from 50 to 650 °C, with rate constants from plane-wave DFT: rev-vdW-DF2's structures and vibrations, and each functional's single points. Doses are 10 Pa of the precursor for 2 s and 100 Pa of each co-reactant for 10 s. optB88-vdW is close kin to rev-vdW-DF2, and RPBE has no dispersion, which can give a molecule a false barrier to landing. The model has only the film's own surface and buries free carbon only where a quantity says so, so it can miss the decomposition that ends a real window. It assumes that by-products never return, so that an uphill cycle can run, that a dose of Si or B limits itself, and that just one layer of a compound film can react in a cycle, and mixes freely. It also assumes that H and a co-reactant's own species don't crowd the precursor's, though in DFT's layers they do. Many windows rest on that, so a note gives rev-vdW-DF2's value with shared crowding where it differs. Each cycle has its own list of steps, whose choice can change a carbon-bearing precursor's growth hundreds of times, and decide whether there is any. A full layer can jam, since a step's products need their whole size in it, which can give a false lack of growth. Growth can be very sensitive to those sizes: making one residue 7% smaller cut one cycle's a hundredfold, and giving fragments that differ only in H their own sizes, in place of one, moved some onsets by over 200 K, in several functionals alike. Growth counts as the film's where it's near its composition, the precursor doesn't go on depositing with its residues, and no one foreign solid stays favoured, with over one atom a nm² of its foreign elements on the face, through all the doses (in unlimited growth, the precursor's) of the last cycle, or of most of the last ones where they swing. One usually is after some dose, so a real film may be impure. Growth doesn't count as self-limited where a longer dose of the precursor, or of a co-reactant with Al or Zn, was found to raise the deposit steeply, to several layers. All four functionals put every checked deposition from a halide, a carbonyl or RuO4 too far uphill, by about half of its enthalpy's mean size, so a lack of growth, or etching, may be false even where they agree. This model missed our pass mark against published processes (70% of each outcome right, and temperatures within 50 K, better than guessing their median and 75% in order). So did an earlier version, whose cases guided its changes. It ran at its own doses, on flat faces, and is fitted to no case, but wasn't built blind to any. Growth counted, self-limited or not, at any temperature that the paper tried, unless one foreign solid stayed favoured. The figures are rev-vdW-DF2's. Its new cases are too few for a pass. Of 6 processes that grew the metal, it grew it in 3, but all of those are just old cases with one more dose. In 6 that grew an oxide or a nitride, it grew no metal, but nothing else either. For 7 precursors, its temperatures of decomposition were a mean 219 K from the published ones (42% of the absolute temperature; +162 K with its sign), or 120 K (23%; +40 K) if their carbon can become graphite, against 85 K for guessing their median. Many of the published ones are only upper bounds, and one is disputed. On the old cases, which are no test of the changes, it grew the metal in 19 of the 24 that did (RPBE in 4, and rev-vdW-DF2 in 2 if every adsorbate crowds every other), and wrongly in 3 of the 11 that didn't. It was off by 78 K (16%; +58 K) in 18 lowest reported temperatures of growth, against 47 K for guessing, and by 267 K (50%; +255 K) in 8 of decomposition, or 126 K (24%; +37 K) with graphite, against 86 K. Temperatures outside 50 to 650 °C count as those ends, and without graphite 9 of the 15 precursors didn't decompose below 650 °C. Most of the processes that grew the metal burn the ligands of Ru, Rh or Ir, and none confirms the model's growth from a chloride, or of a silicide or an aluminide. The model also missed our pass mark on published processes for Co, Cu, Ni, Pt, W and four nitrides, with no silicide or aluminide among them. They were listed beforehand, but the model was then changed after runs on closely related cycles, and a few weren't calculated. In rev-vdW-DF2 it grew the metal in 13 of 15 that did (7 if every adsorbate crowds every other, and 4 in RPBE), though two of those were only a Cu precursor's own decomposition. The count stayed at 13 until more of nitrogen's steps were added, which made it 14, but that came after these results had been seen, so the gain is no test. It grew the metal in just 2 of 12 more that had been set aside as poorer tests. It grew a conducting nitride in 2 of 10 that did, and only from 450 °C. Of 28 that gave an oxide, another nitride or nothing, it wrongly grew the conductor in 11 (4 with that crowding), and nothing in 14. With O₂ or O₃ as the only co-reactant, all 12 processes of Co, Cu, Ni and W really gave oxides, but it gave the metal in 7. It was off by a mean 122 K (23% of the absolute temperature; +89 K with its sign) in 11 lowest reported temperatures of growth, most of all on the nitrides, against 79 K for guessing their median. In 11 temperatures of decomposition, many only bounds and none on Cu or Ni, it was off by 264 K (51%; +264 K), or 135 K (26%; +84 K) with graphite, against 66 K. Those figures count as 650 °C the 2 that didn't grow below that, and the 7 that didn't decompose (1 with graphite)."], "members": [{"member": "Si2Cl6 and then H2", "note": "Its outcome depends on steps whose tops weren't found. MoCl3 leaves as fast as its vapour pressure in the model allows at 350 °C in r²SCAN+rVV10; 375 °C in optB88-vdW. That rate is an upper bound, and the pressure can be several powers of ten off, so any etching, onset or end of growth there is unsure.", "rev-vdW-DF2": 0.0, "r²SCAN+rVV10": 0.0, "optB88-vdW": 0.0, "RPBE": 0.0}, {"member": "Si2H6", "note": "MoCl3 leaves as fast as its vapour pressure in the model allows at 350 to 400 °C in rev-vdW-DF2; 350 to 425 °C in r²SCAN+rVV10; 375 to 425 °C in optB88-vdW. That rate is an upper bound, and the pressure can be several powers of ten off, so any etching, onset or end of growth there is unsure.", "rev-vdW-DF2": 0.0, "r²SCAN+rVV10": 0.0, "optB88-vdW": 0.0, "RPBE": 0.0}, {"member": "Si3H8", "note": "MoCl3 leaves as fast as its vapour pressure in the model allows at 350 to 400 °C in rev-vdW-DF2; 350 to 425 °C in r²SCAN+rVV10; 375 to 425 °C in optB88-vdW. That rate is an upper bound, and the pressure can be several powers of ten off, so any etching, onset or end of growth there is unsure. At 275 °C in RPBE the cycles don't settle, but swing, and their mean is given. Such swings need the model's uniform layer, and may not be real.", "rev-vdW-DF2": 0.0, "r²SCAN+rVV10": 0.0, "optB88-vdW": 0.0, "RPBE": 0.0}, {"member": "SiCl4 and then H2", "note": "MoCl3 leaves as fast as its vapour pressure in the model allows at 350 °C in r²SCAN+rVV10; 375 °C in optB88-vdW. That rate is an upper bound, and the pressure can be several powers of ten off, so any etching, onset or end of growth there is unsure.", "rev-vdW-DF2": 0.0, "r²SCAN+rVV10": 0.0, "optB88-vdW": 0.0, "RPBE": 0.0}, {"member": "SiH2Cl2", "note": "MoCl3 leaves as fast as its vapour pressure in the model allows at 350 to 400 °C in rev-vdW-DF2; 350 to 425 °C in r²SCAN+rVV10; 375 to 425 °C in optB88-vdW. That rate is an upper bound, and the pressure can be several powers of ten off, so any etching, onset or end of growth there is unsure.", "rev-vdW-DF2": 0.0, "r²SCAN+rVV10": 0.0, "optB88-vdW": 0.0, "RPBE": 0.0}, {"member": "SiH2I2", "note": "MoCl3 leaves as fast as its vapour pressure in the model allows at 350 to 400 °C in rev-vdW-DF2; 350 to 425 °C in r²SCAN+rVV10; 375 to 425 °C in optB88-vdW. That rate is an upper bound, and the pressure can be several powers of ten off, so any etching, onset or end of growth there is unsure.", "rev-vdW-DF2": 0.0, "r²SCAN+rVV10": 0.0, "optB88-vdW": 0.0, "RPBE": 0.0}, {"member": "SiH3CH3", "note": "MoCl3 leaves as fast as its vapour pressure in the model allows at 350 to 400 °C in rev-vdW-DF2; 350 to 425 °C in r²SCAN+rVV10; 375 to 425 °C in optB88-vdW. That rate is an upper bound, and the pressure can be several powers of ten off, so any etching, onset or end of growth there is unsure.", "rev-vdW-DF2": 0.0, "r²SCAN+rVV10": 0.0, "optB88-vdW": 0.0, "RPBE": 0.0}, {"member": "SiH3Cl", "note": "MoCl3 leaves as fast as its vapour pressure in the model allows at 350 to 400 °C in rev-vdW-DF2; 350 to 425 °C in r²SCAN+rVV10; 375 to 425 °C in optB88-vdW. That rate is an upper bound, and the pressure can be several powers of ten off, so any etching, onset or end of growth there is unsure. At 350 °C in rev-vdW-DF2 the cycles don't settle, but swing, and their mean is given. Such swings need the model's uniform layer, and may not be real.", "rev-vdW-DF2": 0.0, "r²SCAN+rVV10": 0.0, "optB88-vdW": 0.0, "RPBE": 0.0}, {"member": "SiH3N(CH3)2", "note": "MoCl3 leaves as fast as its vapour pressure in the model allows at 350 to 400 °C in rev-vdW-DF2; 350 to 425 °C in r²SCAN+rVV10; 375 to 425 °C in optB88-vdW. That rate is an upper bound, and the pressure can be several powers of ten off, so any etching, onset or end of growth there is unsure.", "rev-vdW-DF2": 0.0, "r²SCAN+rVV10": 0.0, "optB88-vdW": 0.0, "RPBE": 0.0}, {"member": "SiH4", "note": "MoCl3 leaves as fast as its vapour pressure in the model allows at 350 to 400 °C in rev-vdW-DF2; 350 to 425 °C in r²SCAN+rVV10; 375 to 425 °C in optB88-vdW. That rate is an upper bound, and the pressure can be several powers of ten off, so any etching, onset or end of growth there is unsure. At 300 °C in RPBE the cycles don't settle, but swing, and their mean is given. Such swings need the model's uniform layer, and may not be real.", "rev-vdW-DF2": 0.0, "r²SCAN+rVV10": 0.0, "optB88-vdW": 0.0, "RPBE": 0.0}, {"member": "SiH4 and then H2", "note": "MoCl3 leaves as fast as its vapour pressure in the model allows at 350 to 400 °C in rev-vdW-DF2; 350 to 425 °C in r²SCAN+rVV10; 375 to 425 °C in optB88-vdW. That rate is an upper bound, and the pressure can be several powers of ten off, so any etching, onset or end of growth there is unsure. At 300 °C in rev-vdW-DF2 the cycles don't settle, but swing, and their mean is given. Such swings need the model's uniform layer, and may not be real.", "rev-vdW-DF2": 0.0, "r²SCAN+rVV10": 0.0, "optB88-vdW": 0.0, "RPBE": 0.0}, {"member": "SiHCl3 and then H2", "note": "MoCl3 leaves as fast as its vapour pressure in the model allows at 350 °C in r²SCAN+rVV10; 375 °C in optB88-vdW. That rate is an upper bound, and the pressure can be several powers of ten off, so any etching, onset or end of growth there is unsure.", "rev-vdW-DF2": 0.0, "r²SCAN+rVV10": 0.0, "optB88-vdW": 0.0, "RPBE": 0.0}], "agreement": {"margin": 25.0, "all methods but RPBE": {"on_each_member's_sign": {"agree": 0, "disagree": 0, "too_close_to_tell": 12}, "on_each_pair's_order": {"agree": 0, "disagree": 0, "too_close_to_tell": 66}}, "all methods": {"on_each_member's_sign": {"agree": 0, "disagree": 0, "too_close_to_tell": 12}, "on_each_pair's_order": {"agree": 0, "disagree": 0, "too_close_to_tell": 66}}, "r²SCAN+rVV10 against rev-vdW-DF2": {"on_each_member's_sign": {"agree": 0, "disagree": 0, "too_close_to_tell": 12}, "on_each_pair's_order": {"agree": 0, "disagree": 0, "too_close_to_tell": 66}, "mean_difference": 0.0, "mean_absolute_difference_as_percent_of_the_mean_size": null, "mean_absolute_difference_in_changes_between_members_as_percent_of_their_mean_size": null}, "optB88-vdW against rev-vdW-DF2": {"on_each_member's_sign": {"agree": 0, "disagree": 0, "too_close_to_tell": 12}, "on_each_pair's_order": {"agree": 0, "disagree": 0, "too_close_to_tell": 66}, "mean_difference": 0.0, "mean_absolute_difference_as_percent_of_the_mean_size": null, "mean_absolute_difference_in_changes_between_members_as_percent_of_their_mean_size": null}, "RPBE against rev-vdW-DF2": {"on_each_member's_sign": {"agree": 0, "disagree": 0, "too_close_to_tell": 12}, "on_each_pair's_order": {"agree": 0, "disagree": 0, "too_close_to_tell": 66}, "mean_difference": 0.0, "mean_absolute_difference_as_percent_of_the_mean_size": null, "mean_absolute_difference_in_changes_between_members_as_percent_of_their_mean_size": null}}}]}